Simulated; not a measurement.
{"film": "amorphous Ga–Zn oxide (Ga:Zn = 2:1)", "defect": "one F in place of an O", "series": "F atoms in place of O in amorphous Ga–Zn oxide (Ga:Zn = 2:1), from site to site", "method": "Plane-wave PAW DFT in our DFT code, at the one k-point (¼, ¼, ¼) and at the film's own fixed lattice. r²SCAN found the structures, with the middle of a smooth cutoff at 330 eV in the searches and then at 540 eV. HSE06, DD-PBE0 and HISS are single points at those structures, at 510 eV. DD-PBE0 has 1/ε∞ = 0.313 of exact exchange, by the film's calculated ε∞, and HISS is a double range-separated hybrid. An even number of electrons was relaxed without spin, and then tested for a lower magnetic state in r²SCAN, but not in the hybrids. \"HSE06, relaxed\" is no single point, but has each structure converged again in HSE06. At each charge DFT relaxed starting structures about the site. Where a first round of those gave a form of the wanted sort, with an even number of electrons, a learned potential proposed more. The lowest form of that sort was taken, which needn't be the lowest in the cell. Where hops were searched, it then settled, step by step, into any lower minimum that it reaches with its charge kept, either over less than 0.2 eV or, if that minimum is no hop away, by a way no higher than its lowest hop. The film wasn't annealed about it. At +1 it's the ion F⁻ at the chosen O's site, or within 2.5 Å of it. At −1, r²SCAN searched for a form that traps two further electrons on metals, of which one lies within 4.2 Å of that site or of the ion. Where there is none, or the level (+1/−1) lies over the conduction edge, it's a shallow donor as far as this search shows, and any such trap is at most metastable. Its starts had the ion at or beside its site, so that form and level are for an ion that has had no time to diffuse away. Parting into a neutral vacancy and a distant ion is often lower, and is estimated apart, where both were calculated. That adds the vacancy's formation energy to that of the added ion that is its cell's lowest in r²SCAN, with no interaction or barrier. Charge 0 wasn't searched, since all three traps of one electron that we tested gave it to the band in a larger cell. A hop moves the defect by over 1.5 Å, or changes which anions are bonded to each other. It keeps its charge all the way, and in r²SCAN has a barrier back of at least 0.15 eV. Ways on which the charge leaves for a band weren't aimed at, and don't count. A move of under 2.5 Å counts only if the ion both loses a metal and gains one. Changing places with an O was hardly searched. A hop may only cross the void that it's in, and leaving that can take several times as much, so the lowest doesn't show how mobile it is. Its hops were aimed at places between the film's atoms. Most leave its own site vacant, though an O may move in. Those by way of a second vacancy, which may be far lower, weren't searched. A hop's barrier is r²SCAN's highest saddle over the start, with no zero-point energy or correction for images. Where it has several, those within 0.1 eV of that one were tested too, and some lower ones, as where its prefactor is large. Its rate adds the waiting time over any of them that lengthens the wait by a quarter or more in some method. An untested one may still be the slowest. A rate is along that one way, and counts no time in any minimum but the start. A hop's end may fall further. A single hop may be undone, so these aren't the activation energies of diffusion. Climbing-image nudged elastic bands (NEBs) ran towards the likeliest neighbouring minima. A saddle was sought at each hump, and any that converged was relaxed down both sides, until saddles, or NEBs with no hump, joined the two ends, or a few rounds had run. The lowest hops found are given, with each sort of end in turn. Rates are from harmonic transition-state theory with quantum modes and no thermal expansion, times Skodje and Truhlar's tunnelling factor for a parabolic barrier. A prefactor is one saddle's rate divided by exp(−barrier/kT), so it includes the zero-point energy, which the barrier leaves out. Every method's rate has r²SCAN's prefactor, in which any other mode within 15 cm⁻¹ of zero counts as 15. The modes are the whole cell's, at the lower cutoff. Structures and charges are r²SCAN's. A way that was still unjoined after a few rounds of NEBs was dropped, unless those put it under every joined hop, in which case more were run. In, Ga and Zn count as bonded to O, F or N within 2.65, 2.35 and 2.5 Å, and to Cl within 0.35 more. Two anions are bonded within 2.1 Å, or 2.3 with Cl. A metal's count of O leaves out an added O₂. Its bond to O is broken or made if it passes that length by 0.15 Å on both sides.", "film's_making": "The film is modelled by 8 cubic, periodic and stoichiometric cells of 168 atoms, with no surface and no hydrogen of their own. A learned potential cooled each from a melt, at 10 K/ps from 1,900 to 700 K, at no pressure. r²SCAN relaxed the cells to zero pressure, though a cube keeps a shear stress of about 1 GPa, and aged them: it put a vacancy (neutral, and +2) or a proton at each O, or a hydride beside each metal atom, relaxed, undid that and relaxed again, and kept any form that was over 0.04 eV lower with no O–O or metal–metal bond. A wider search can still find lower ones. A sputtered or ALD film isn't made so, and its structure may differ.", "known_errors": "At 14 sites of seven such defects in two compositions, r²SCAN's search was repeated with about twice the starts and paths. Two, of F and Cl in an O's place, found lower starts and hadn't ended. Of the others' 14 lowest barriers, eight stayed within 0.05 eV, and six fell, by 3 to 23%, so a lower hop is often missed. Converged again in cells four times as large, in r²SCAN at the lower cutoff, 13 barriers moved by 0.06 eV (root mean square; 4% of their mean), and one of them by about 20%. Another, which moves 26 atoms, didn't converge there. At the same structures, 94 r²SCAN barriers, none of them O₂'s, differed in VASP by 0.05 eV (root mean square; 4% of their mean), and the oxide ion's by 9%. Against the RPA at the same structures, 131 barriers of F, Cl, N₂ and the oxide ion differed by 8% in r²SCAN, 4% in HSE06, 5% in DD-PBE0 and 14% in HISS (root mean squares, over their mean of 1.3 eV). These defects' prefactors weren't tested, and nor was the harmonic approximation.", "lab_check": "We know of no measured barrier or rate that is surely this defect's, so these values are unchecked.", "cell": {"atoms": "Ga48 Zn24 O96", "side_Å": 12.84, "film's_density_g/cm³": 5.08}, "site": "cell 6, site 79 (Ga3), an O that was chosen at random, apart from its cell's others", "charges": [{"charge": "+1", "start": {"it_is": "a fluoride ion", "its_anions": [{"atom": "F", "its_metals_(and_how_many_O_each_has)": "Ga at 1.91 Å (3 O), Ga at 1.94 Å (3 O)", "Bader_charge_e": -0.77}]}, "search": "18 relaxations at neighbouring places, 13 NEBs and 10 saddles, some of which may be the same", "hops": [{"hop": "F moves to another place", "its_move_Å": 3.37, "its_metals": {"kept": "none", "lost": "Ga2", "gained": "GaZn"}, "from_its_site_at_the_start_and_the_end_Å": [0.3, 3.3], "an_O_ends_within_1_Å_of_where_it_was": false, "saddles_on_the_way": 2, "film's_change": {"furthest_move": "F by 3.37 Å", "move_over_0.5_Å": "1 F, 3 Zn, 2 Ga and 7 O", "bonds_broken": "2 Ga–O and 3 Zn–O", "bonds_made": "5 Ga–O and 1 Zn–O"}, "saddle": {"its_unstable_mode_moves_most": "Zn", "its_anions": [{"atom": "F", "its_metals_(and_how_many_O_each_has)": "Ga at 1.80 Å (3 O), Zn at 2.39 Å (3 O)", "Bader_charge_e": -0.79}], "moving_O's_metals": "Ga at 1.82 Å (4 O), Ga at 1.85 Å (4 O)", "atoms_within_3.5_Å_of_the_moving_O_xyz": "O 0.00 0.00 0.00; Ga -1.66 0.39 0.65; Ga 0.65 -1.73 -0.13; Zn 1.67 1.89 0.58; O -2.14 -1.12 1.72; O -2.83 0.51 -0.80; O 2.47 -1.68 -0.26; Ga -1.76 0.72 -2.33; O 1.55 2.26 -1.25; O -1.71 1.89 1.71; O 0.12 -2.82 1.30; O 0.32 -0.37 3.09; O -0.97 -0.79 -2.95; O 0.25 -2.90 -1.51; Ga -0.65 -1.88 2.67; Zn -0.24 1.59 3.04; O 2.06 -0.33 -2.77; O -1.25 2.50 -2.08", "imaginary_wavenumber_cm⁻¹": 67}, "end": {"it_is": "a fluoride ion", "its_anions": [{"atom": "F", "its_metals_(and_how_many_O_each_has)": "Ga at 1.83 Å (3 O), Zn at 2.18 Å (3 O)", "Bader_charge_e": -0.79}]}, "end_over_the_start_eV": {"r²SCAN": 1.19, "HSE06": 1.28, "DD-PBE0": 1.37, "HISS": 1.5, "HSE06, relaxed": 1.28}, "barrier_eV": {"r²SCAN": 1.34, "HSE06": 1.45, "DD-PBE0": 1.56, "HISS": 1.7, "HSE06, relaxed": 1.45}, "barrier's_range_across_methods": {"eV": 0.36, "percent_of_their_mean": 24}, "zero-point_change_eV": -0.08, "rates": {"100 °C": {"prefactor_THz": 170.0, "log10_of_the_rate_per_second": {"r²SCAN": -3.9, "HSE06": -5.3, "DD-PBE0": -6.9, "HISS": -8.7, "HSE06, relaxed": -5.3}, "range_in_decades": 4.8}, "250 °C": {"prefactor_THz": 120.0, "log10_of_the_rate_per_second": {"r²SCAN": 1.2, "HSE06": 0.1, "DD-PBE0": -1.0, "HISS": -2.3, "HSE06, relaxed": 0.1}, "range_in_decades": 3.4}, "400 °C": {"prefactor_THz": 100.0, "log10_of_the_rate_per_second": {"r²SCAN": 4.0, "HSE06": 3.2, "DD-PBE0": 2.3, "HISS": 1.3, "HSE06, relaxed": 3.2}, "range_in_decades": 2.7}}, "notes": ["Much of the cell rearranges on the way, so its barrier and prefactor may depend strongly on the cell's size."]}], "barriers_of_the_other_hops_that_were_found,_in_r²SCAN_at_the_lower_cutoff_eV": [1.5, 2.57, 2.72, 3.41], "notes": ["r²SCAN's search also met a minimum 0.26 eV under the start, with the defect 2.7 Å away and 3 of the atoms moved by over 0.5 Å."]}], "note_on_the_runs": "A run of rough relaxations has up to four, with the time of all and the steps of the longest.", "run_times": ["rough r²SCAN relaxations of a search, in our DFT code, 5 runs (168 atoms): 533 to 860 s each on 4 vCPUs (AMD EPYC, AMD EPYC 9755).", "rough r²SCAN bands, with their saddles and descents, in our DFT code, 13 runs (168 atoms): 302 to 2,027 s each on 4 vCPUs (AMD EPYC, AMD EPYC 9755).", "r²SCAN saddle search and single point, in our DFT code (168 atoms): 269 s on 8 vCPUs (Intel Xeon).", "single points in HSE06, DD-PBE0, HISS, with the search for lower states, in our DFT code, 2 runs (168 atoms): 37 to 41 s each on one H100.", "HSE06 saddle search and single point, in our DFT code (168 atoms): 25 s on one H100.", "r²SCAN relaxation and single point, in our DFT code (168 atoms): 191 s on 8 vCPUs (AMD EPYC).", "HSE06 relaxation and single point, in our DFT code (168 atoms): 26 s on one H100.", "the whole cell's rough r²SCAN force constants, by finite differences, in our DFT code, 2 runs (168 atoms): 15,791 to 16,266 s each on 4 vCPUs (AMD EPYC, Intel Xeon)."]}